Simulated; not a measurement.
{"property": "how strain changes a point defect's energies", "host": "zircon-type HfSiO4", "formula": "HfSiO4", "defect": "F on a site of O paired with Ti on a site of Hf", "symbol": "F_O–Ti_Hf", "method": "Plane-wave PAW DFT, in a supercell of 180 sites with one k-point away from Γ, Gaussian smearing of 0.01 eV and no symmetry, at 0 K and without vibrations, dispersion or spin–orbit coupling. Each charge starts from its own lowest site, structure and spin, which a search of many sites, rebonded shapes and random moves had found in r²SCAN and HSE06, without strain and with an older build. HSE06 relaxed the atoms to 0.005 eV/Å without strain, and to 0.01 at each strain of the series. DD-r²SCAN and r²SCAN each moved the atoms again, without strain. Each method has its own lattice and elastic constants, and its cutoff's middle is 510 eV in HSE06, 570 eV in DD-r²SCAN and 570 eV in r²SCAN. DD-r²SCAN is a dielectric-dependent global hybrid on r²SCAN, whose 26.9% of exact exchange is the inverse of r²SCAN's optical permittivity. Each relaxed cell was searched for lower electronic states, with an open shell's net spin held. A strained one starts from the unstrained structure and magnetic order, so another form may come lower under strain. Dipoles come from the stress less the perfect supercell's, averaged over the defect's own symmetry. Charged formation energies have Kumagai and Oba's correction, with r²SCAN's static permittivity and its slope in the strain. Their dipoles take the band edge's own slope, in place of the program's estimated offset.", "known_error": "Against measurements, and as a share of their mean size, HSE06 missed the volumes of 12 dopants in Si, Ge, GaAs and diamond by 20% on average, the pressure shifts of 16 levels in Si, Ge, GaAs and InP by 19%, and the traceless dipoles of 6 defects in Si and diamond by 26%, with every clear sign right. Most of those levels' shifts are largely the band's own. No other host was checked, and so no oxide or nitride.", "definitions": "Strain and stress are positive in tension. The conventional cell's a lies along x and its b in the plane of x and y, and tensors are listed as xx, yy, zz, yz, xz and xy. The elastic dipole is minus the formation energy's slope in the strain, with the atoms' chemical potentials fixed. The relaxation volume is that energy's slope in the pressure, where 1 Å³ is 6.24 meV/GPa. It's the crystal's change of volume at a fixed number of sites. An atom's listed neighbours are only its nearest, and may leave out bonds that are over about a tenth longer. A charged defect's values depend on where its electrons go, and have the Fermi level tied to the valence band's top unless they name the conduction band. Where a strain splits either edge, dipoles and slopes take its mean, while the series takes the highest valence state and the lowest conduction one. Under biaxial strain the crystal is a film on the named plane with a free face, and under uniaxial stress a bar along the named direction with free sides, both by linear elasticity. Slopes are for the printed orientation under each equivalent plane or direction. The series takes at each sign the one that lowers the energy most, as if the defect could turn. Each charge is oriented and turned by itself, so the difference of two charges' printed slopes needn't be a level's. The values hold only for the printed form and its copies under the host's symmetry. Any form on an unlike site or along an unlike bond wasn't strained, though it can lie close in energy and have slopes of the other sign.", "notes": ["By the search it can also take the charge -4 and -3, at which it wasn't strained.", "All the methods share a supercell and k-point that needn't have the host's symmetry. Where an unpaired electron has nearly equal orbitals to choose from, that can pick one or turn the dipole."], "host_crystal": {"space_group": "I4_1/amd", "a_b_c_Å": {"HSE06": [6.591, 6.591, 5.958], "DD-r²SCAN": [6.552, 6.552, 5.937], "r²SCAN": [6.581, 6.581, 5.971]}, "volume_per_atom_Å3": {"HSE06": 10.78, "DD-r²SCAN": 10.62, "r²SCAN": 10.78}, "bulk_modulus_GPa": {"HSE06": 231, "DD-r²SCAN": 248, "r²SCAN": 235}, "elastic_constants_in_HSE06_GPa": {"C11": 438, "C12": 66, "C13": 155, "C33": 507, "C44": 116, "C66": 53}, "band_gap_eV": {"HSE06": 7.24, "DD-r²SCAN": 8.67, "r²SCAN": 5.99}, "gap_under_pressure_meV_per_GPa": {"HSE06": 24.6, "DD-r²SCAN": 24.3, "r²SCAN": 24.8}, "dipole_to_add_per_unit_charge_for_the_conduction_band_in_HSE06_eV": [5.8, 5.8, 5.3, 0.0, 0.0, 0.0]}, "states": [{"charge": 1, "net_spin_μB": 0, "structure_in_HSE06": {"point_group_within_0.1_Å": "m", "in_words": "One F has 1 Si at 1.65 Å and 1 Hf at 2.24 Å, and lies 0.25 Å from a site of O, which in the perfect crystal has 3 neighbours at a mean 2.00 Å. One Ti has 6 O at 1.93 to 2.09 Å and 1 O at 2.26 Å, and lies 0.22 Å from a site of Hf, which in the perfect crystal has 8 neighbours at a mean 2.19 Å.", "nearest_atoms_Å": ["Ti 0.00 -0.69 1.17", "F 0.00 0.69 -1.17", "Si 0.00 -0.70 -2.06", "O 0.00 -2.60 1.44", "O 1.95 -0.56 0.57", "O -1.95 -0.56 0.57", "O 1.18 -0.60 2.86", "O -1.18 -0.60 2.86", "O 0.00 1.40 1.32", "Hf 0.00 2.83 -0.52", "O 0.00 -1.72 -0.84"]}, "Bader_charges_and_volumes_in_HSE06": "F -0.88 e and 11.7 Å³; Ti +2.51 e and 7.0 Å³; the perfect host's Hf +2.85 e and 9.4 Å³; the perfect host's O -1.54 e and 13.1 Å³; the perfect host's Si +3.30 e and 2.8 Å³", "elastic_dipole_eV": {"HSE06": [-11.9, -5.9, -5.4, -1.9, 0.0, 0.0], "DD-r²SCAN": [-12.9, -6.9, -6.0, -2.1, 0.0, 0.0], "r²SCAN": [-11.4, -5.7, -5.0, -1.9, 0.0, 0.0]}, "relaxation_volume_Å3": {"HSE06": -5.6, "DD-r²SCAN": -5.8, "r²SCAN": -5.3}, "relaxation_volume_with_the_Fermi_level_at_the_conduction_band_Å3": {"HSE06": -1.7, "DD-r²SCAN": -1.9, "r²SCAN": -1.3}, "slopes_of_the_formation_energy": {"meV_per_%_of_biaxial_strain": {"(0 0 1)": {"HSE06": 146, "DD-r²SCAN": 161, "r²SCAN": 140}}, "meV_per_%_of_strain_under_uniaxial_stress": {"[1 0 0]": {"HSE06": 101, "DD-r²SCAN": 108, "r²SCAN": 97}, "[0 1 0]": {"HSE06": 38, "DD-r²SCAN": 45, "r²SCAN": 37}}}}, {"charge": 0, "net_spin_μB": 1, "structure_in_HSE06": {"point_group_within_0.04_Å": "m", "in_words": "One F has 1 Si at 1.64 Å and 1 Hf at 2.24 Å, and lies 0.29 Å from a site of O, which in the perfect crystal has 3 neighbours at a mean 2.00 Å. One Ti has 7 O at 2.01 to 2.33 Å and 1 Si at 2.81 Å, and lies 0.23 Å from a site of Hf, which in the perfect crystal has 8 neighbours at a mean 2.19 Å. The largest moments, in μB, are 0.90 on Ti.", "nearest_atoms_Å": ["Ti 0.00 -0.70 1.19", "F 0.00 0.70 -1.19", "Si 0.00 -0.70 -2.04", "O 0.00 -2.70 1.41", "O -2.02 -0.57 0.60", "O 2.02 -0.57 0.60", "O 1.22 -0.58 2.95", "O -1.22 -0.58 2.95", "O 0.00 1.50 1.30", "Hf 0.00 2.82 -0.47", "O 0.00 -1.76 -0.88", "Si 0.00 -0.58 4.01"]}, "Bader_charges_and_volumes_in_HSE06": "F -0.89 e and 11.8 Å³; Ti +2.16 e and 8.2 Å³", "elastic_dipole_eV": {"HSE06": [-5.0, 2.4, 0.0, -1.4, 0.0, 0.0], "DD-r²SCAN": [-5.5, 2.0, -0.2, -1.6, 0.0, 0.0], "r²SCAN": [-5.1, 2.2, -0.2, -1.5, 0.0, 0.0]}, "relaxation_volume_Å3": {"HSE06": -0.7, "DD-r²SCAN": -0.9, "r²SCAN": -0.8}, "slopes_of_the_formation_energy": {"meV_per_%_of_biaxial_strain": {"(0 0 1)": {"HSE06": 26, "DD-r²SCAN": 33, "r²SCAN": 28}}, "meV_per_%_of_strain_under_uniaxial_stress": {"[1 0 0]": {"HSE06": 51, "DD-r²SCAN": 55, "r²SCAN": 52}, "[0 1 0]": {"HSE06": -26, "DD-r²SCAN": -23, "r²SCAN": -25}}}}, {"charge": -1, "net_spin_μB": 2, "structure_in_HSE06": {"point_group_within_0.04_Å": "m", "in_words": "One Ti has 7 O at 2.11 to 2.36 Å and 1 Si at 2.85 Å, and lies 0.19 Å from a site of Hf, which in the perfect crystal has 8 neighbours at a mean 2.19 Å. One F has 1 Si at 1.64 Å and 1 Hf at 2.25 Å, and lies 0.32 Å from a site of O, which in the perfect crystal has 3 neighbours at a mean 2.00 Å. The largest moments, in μB, are 1.70 on Ti.", "nearest_atoms_Å": ["Ti 0.70 0.00 -1.19", "F -0.69 0.00 1.18", "Si 0.72 0.00 2.02", "O 2.80 0.00 -1.43", "O 0.57 2.12 -0.64", "O 0.57 -2.12 -0.64", "Hf -2.81 0.00 0.42", "O 0.58 1.26 -3.05", "O 0.58 -1.26 -3.05", "O -1.57 0.00 -1.31", "O 1.81 0.00 0.89", "Si 0.60 0.00 -4.04"]}, "Bader_charges_and_volumes_in_HSE06": "Ti +1.65 e and 9.9 Å³; F -0.90 e and 12.0 Å³", "elastic_dipole_eV": {"HSE06": [12.2, 5.6, 8.5, 0.0, -1.5, 0.0], "DD-r²SCAN": [12.2, 5.8, 8.6, 0.0, -1.8, 0.0], "r²SCAN": [11.3, 4.9, 7.5, 0.0, -1.6, 0.0]}, "relaxation_volume_Å3": {"HSE06": 6.1, "DD-r²SCAN": 5.8, "r²SCAN": 5.4}, "relaxation_volume_with_the_Fermi_level_at_the_conduction_band_Å3": {"HSE06": 2.1, "DD-r²SCAN": 1.9, "r²SCAN": 1.5}, "slopes_of_the_formation_energy": {"meV_per_%_of_biaxial_strain": {"(0 0 1)": {"HSE06": -126, "DD-r²SCAN": -129, "r²SCAN": -115}}, "meV_per_%_of_strain_under_uniaxial_stress": {"[1 0 0]": {"HSE06": -94, "DD-r²SCAN": -95, "r²SCAN": -88}, "[0 1 0]": {"HSE06": -25, "DD-r²SCAN": -27, "r²SCAN": -21}}}}], "levels": [{"transition": "(+1/0)", "above_the_valence_band_eV": {"HSE06": 3.24, "DD-r²SCAN": 3.79, "r²SCAN": 2.84}, "growth_of_its_distance_from_the_valence_band_meV_per_GPa": {"HSE06": 31, "DD-r²SCAN": 31, "r²SCAN": 28}, "growth_of_its_distance_from_the_conduction_band_meV_per_GPa": {"HSE06": -6, "DD-r²SCAN": -6, "r²SCAN": -3}}, {"transition": "(0/-1)", "above_the_valence_band_eV": {"HSE06": 5.81, "DD-r²SCAN": 6.53, "r²SCAN": 5.05}, "growth_of_its_distance_from_the_valence_band_meV_per_GPa": {"HSE06": 42, "DD-r²SCAN": 42, "r²SCAN": 39}, "growth_of_its_distance_from_the_conduction_band_meV_per_GPa": {"HSE06": -18, "DD-r²SCAN": -17, "r²SCAN": -14}}], "agreement_of_the_methods": "Each of the defect's volumes and slopes has 3 methods. Of the 18 that aren't close to zero, they agree on every sign, and their range is a median 12% of the largest size. They agree on the order of the charges' volumes.", "series_in_HSE06": {"hydrostatic_pressure": {"volume_change_%": [-1.5, 0.0, 1.5], "pressure_GPa": [3.61, 0.0, -3.33], "band_gap_eV": [7.323, 7.238, 7.152], "charge_+1": {"change_in_formation_energy_meV": [-127, 0, 115], "the_same_at_the_conduction_band_meV": [-42, 0, 29], "mean_distance_from_F_to_its_1_nearest_Si_Å": [1.644, 1.647, 1.65], "mean_distance_from_Ti_to_its_6_nearest_O_Å": [2.028, 2.039, 2.05]}, "charge_0": {"change_in_formation_energy_meV": [-21, 0, 9], "mean_distance_from_F_to_its_1_nearest_Si_Å": [1.636, 1.64, 1.644], "mean_distance_from_Ti_to_its_6_nearest_O_Å": [2.103, 2.118, 2.134]}, "charge_-1": {"change_in_formation_energy_meV": [124, 0, -139], "mean_distance_from_Ti_to_its_7_nearest_O_Å": [2.215, 2.234, 2.252], "mean_distance_from_F_to_its_1_nearest_Si_Å": [1.633, 1.638, 1.641]}, "(+1/0)_above_the_valence_band_eV": [3.345, 3.239, 3.133], "(0/-1)_above_the_valence_band_eV": [5.96, 5.815, 5.666]}, "biaxial_strain_on_(0 0 1)": {"strain_%": [-2.0, -1.0, 0.0, 1.0, 2.0], "stress_GPa": [-9.11, -4.33, 0.0, 3.88, 7.31], "volume_change_per_unit_strain": 1.39, "band_gap_eV": [7.374, 7.32, 7.238, 7.15, 7.062], "rise_of_the_valence_top_beyond_its_mean_slope_meV": [-2, 1, 0, 5, 11], "charge_+1": {"change_in_formation_energy_meV": [-345, -157, 0, 135, 241], "the_same_at_the_conduction_band_meV": [-210, -75, 0, 47, 65], "mean_distance_from_F_to_its_1_nearest_Si_Å": [1.644, 1.646, 1.647, 1.647, 1.645], "mean_distance_from_Ti_to_its_6_nearest_O_Å": [2.009, 2.023, 2.039, 2.057, 2.078]}, "charge_0": {"change_in_formation_energy_meV": [-94, -37, 0, 15, 8], "mean_distance_from_F_to_its_1_nearest_Si_Å": [1.636, 1.639, 1.64, 1.641, 1.641], "mean_distance_from_Ti_to_its_6_nearest_O_Å": [2.081, 2.099, 2.118, 2.139, 2.162]}, "charge_-1": {"change_in_formation_energy_meV": [211, 114, 0, -139, -297], "mean_distance_from_Ti_to_its_7_nearest_O_Å": [2.202, 2.218, 2.234, 2.25, 2.267], "mean_distance_from_F_to_its_1_nearest_Si_Å": [1.631, 1.635, 1.638, 1.64, 1.64]}, "(+1/0)_above_the_valence_band_eV": [3.49, 3.359, 3.239, 3.119, 3.006], "(0/-1)_above_the_valence_band_eV": [6.12, 5.965, 5.815, 5.66, 5.51]}, "uniaxial_stress_along_[1 0 0]_unless_another_is_named": {"strain_%": [-1.0, 0.0, 1.0], "stress_GPa": [-4.05, 0.0, 3.74], "volume_change_per_unit_strain": 0.66, "band_gap_eV": [7.277, 7.238, 7.197], "charge_+1": {"direction": ["[1 0 0]", null, "[0 1 0]"], "change_in_formation_energy_meV": [-107, 0, 31], "the_same_at_the_conduction_band_meV": [-69, 0, -10], "mean_distance_from_F_to_its_1_nearest_Si_Å": [1.646, 1.647, 1.646], "mean_distance_from_Ti_to_its_6_nearest_O_Å": [2.029, 2.039, 2.047]}, "charge_0": {"direction": ["[1 0 0]", null, "[0 1 0]"], "change_in_formation_energy_meV": [-56, 0, -32], "mean_distance_from_F_to_its_1_nearest_Si_Å": [1.639, 1.64, 1.64], "mean_distance_from_Ti_to_its_6_nearest_O_Å": [2.109, 2.118, 2.128]}, "charge_-1": {"direction": ["[0 1 0]", null, "[1 0 0]"], "change_in_formation_energy_meV": [21, 0, -101], "mean_distance_from_Ti_to_its_7_nearest_O_Å": [2.226, 2.234, 2.242], "mean_distance_from_F_to_its_1_nearest_Si_Å": [1.636, 1.638, 1.638]}, "(+1/0)_above_the_valence_band_eV": [3.291, 3.239, 3.176], "(0/-1)_above_the_valence_band_eV": [5.892, 5.815, 5.746]}}, "run_times": ["HSE06 relaxation and search for lower states of the perfect supercell, in the DFT code (180 atoms): 38 s on one H200.", "HSE06 relaxation and search for lower states, in the DFT code, 3 runs (180 atoms): 44 to 60 s each on one H100.", "HSE06 relaxations and searches for lower states under strain of the perfect supercell, in the DFT code, 4 runs (180 atoms): 69 to 143 s each on one H200.", "HSE06 relaxations and searches for lower states under strain, in the DFT code, 3 runs (180 atoms): 309 to 377 s each on one H100.", "DD-r²SCAN relaxation and search for lower states of the perfect supercell, in the DFT code (180 atoms): 55 s on one H200.", "DD-r²SCAN relaxation and search for lower states, in the DFT code, 3 runs (180 atoms): 60 to 83 s each on one H100.", "r²SCAN relaxation and search for lower states of the perfect supercell, in the DFT code (180 atoms): 201 s on 16 vCPUs (AMD EPYC).", "r²SCAN relaxation and search for lower states, in the DFT code, 3 runs (180 atoms): 244 to 400 s each on 16 vCPUs (AMD EPYC 9755, Intel Xeon 6975P-C)."]}